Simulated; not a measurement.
{"material": "amorphous Ge₂₀As₁₆Ga₁₅Se₂₈.₄S₂₀.₆", "family": "chalcogenide glasses", "design": {"Ge": 20, "As": 16, "Sb": 0, "Si": 0, "Ga": 15, "chalcogens": {"Se": 58, "S": 42}}, "nominal_atomic_percent": {"Ge": 20, "As": 16, "Ga": 15, "Se": 28.42, "S": 20.58}, "method": "One small cell of this glass, which a learned potential quenched from the melt. r²SCAN-D3 in the DFT code relaxed the atoms without spin, in a cell whose volume the potential had set, and HSE06 was run on the result. A gap lies between a cell's highest filled and lowest empty levels at Γ. The gap without tail states leaves about four orbitals per hundred atoms out of each band. The formation energy is from the elements' crystals, with no correction. The quench is many orders of magnitude faster than any real melt's, and the glass has no hydrogen or pores, so a deposited film may be denser or lighter. This composition may crystallise or unmix when it is really melted. In tests r²SCAN-D3 lowered the potential's resting cells by 20 to 75 meV/atom, so the potential's structures are approximate.", "check_against_measurements": "None of these values has been checked against measurements.", "atoms_in_the_cell": {"As": 12, "Ga": 12, "Ge": 16, "S": 16, "Se": 23}, "shows_crystalline_order": false, "formation_energy_ev_per_atom": -0.271, "r2scan_gap_ev": 0.138, "r2scan_gap_without_tail_states_ev": 1.457, "hse06_gap_ev": 0.268, "hse06_gap_without_tail_states_ev": 1.87, "relaxation": {"converged": true, "steps": 10, "energy_change_ev": -1.386, "largest_force_left_ev_per_angstrom": 0.052}, "structure_from_the_learned_potential": {"cubic_cell_side_angstrom": 12.712, "positions_angstrom": {"As": [[9.32, 10.381, 12.316], [8.437, 2.492, 4.504], [2.213, 3.027, 6.506], [10.906, 11.061, 1.727], [3.956, 3.654, 8.052], [3.473, 5.294, 3.252], [11.127, 0.33, 3.35], [4.416, 8.532, 6.445], [12.672, 1.45, 12.451], [6.902, 8.458, 6.548], [9.873, 12.592, 11.383], [5.489, 4.877, 6.568]], "Ga": [[0.233, 8.349, 12.266], [11.7, 5.169, 0.16], [5.757, 4.419, 2.963], [7.939, 7.382, 4.66], [2.095, 5.036, 11.153], [10.201, 4.754, 6.534], [8.077, 0.133, 9.735], [5.155, 3.208, 12.017], [12.483, 3.183, 9.177], [6.025, 9.779, 11.006], [5.838, 6.383, 12.414], [1.544, 0.83, 7.44]], "Ge": [[6.431, 9.227, 1.9], [5.196, 12.02, 8.135], [1.032, 10.198, 7.853], [1.785, 2.449, 1.013], [3.117, 3.049, 4.23], [7.03, 10.717, 5.117], [7.67, 2.373, 6.932], [5.57, 1.783, 8.18], [11.788, 6.119, 9.549], [12.07, 11.156, 4.842], [1.506, 8.882, 1.745], [11.154, 8.226, 6.914], [0.15, 11.787, 0.366], [10.884, 1.911, 1.35], [3.254, 10.786, 9.047], [6.302, 6.604, 8.356]], "S": [[6.941, 10.858, 9.122], [12.344, 4.958, 7.649], [3.796, 10.084, 11.112], [1.788, 3.094, 10.144], [10.533, 3.033, 5.085], [5.392, 10.272, 3.506], [10.999, 7.282, 12.633], [5.283, 12.025, 5.946], [7.389, 5.23, 4.322], [10.198, 6.82, 5.393], [11.062, 4.29, 10.723], [4.226, 7.693, 8.509], [8.545, 4.204, 7.965], [2.543, 0.213, 9.413], [1.448, 1.956, 3.18], [4.402, 5.164, 10.979]], "Se": [[6.806, 4.357, 0.742], [6.604, 2.016, 10.33], [12.651, 10.462, 11.114], [8.777, 0.17, 3.931], [10.5, 10.471, 6.53], [10.625, 4.138, 1.997], [7.206, 7.672, 10.935], [4.684, 7.752, 1.243], [1.188, 7.072, 10.288], [5.263, 2.171, 3.805], [0.803, 8.085, 6.689], [8.854, 1.37, 0.255], [12.036, 9.333, 3.139], [2.136, 11.228, 1.522], [3.755, 6.245, 5.514], [10.263, 7.809, 9.082], [8.469, 8.287, 2.536], [3.815, 1.537, 0.285], [1.588, 11.623, 5.802], [8.963, 0.51, 7.559], [7.019, 11.005, 0.269], [12.002, 1.163, 8.153], [1.414, 4.909, 0.741]]}}, "structure_relaxed_by_dft": {"cubic_cell_side_angstrom": 12.712, "positions_angstrom": {"As": [[9.282, 10.44, 12.489], [8.369, 2.518, 4.481], [2.211, 2.917, 6.437], [11.03, 11.135, 1.602], [3.907, 3.6, 8.036], [3.508, 5.235, 3.341], [10.905, 0.239, 3.299], [4.486, 8.398, 6.208], [12.697, 1.46, 12.302], [6.885, 8.248, 6.528], [9.845, 12.658, 11.487], [5.485, 4.769, 6.595]], "Ga": [[0.36, 8.412, 12.421], [11.705, 5.197, 0.168], [5.785, 4.368, 2.968], [8.009, 7.238, 4.641], [2.16, 5.109, 11.06], [10.239, 4.617, 6.507], [8.064, 0.199, 9.825], [5.206, 3.314, 12.001], [12.407, 3.159, 9.182], [5.958, 9.799, 11.137], [5.83, 6.517, 12.484], [1.475, 0.805, 7.544]], "Ge": [[6.443, 9.273, 2.08], [5.165, 11.981, 8.295], [0.95, 10.212, 7.897], [1.764, 2.503, 0.923], [3.261, 2.895, 4.208], [6.959, 10.731, 5.321], [7.609, 2.366, 6.893], [5.538, 1.785, 8.247], [11.781, 6.203, 9.486], [12.188, 11.119, 4.78], [1.637, 8.863, 1.902], [11.181, 8.22, 6.708], [0.339, 11.812, 0.278], [10.958, 1.985, 1.276], [3.185, 10.788, 9.123], [6.267, 6.504, 8.392]], "S": [[6.951, 10.911, 9.358], [12.32, 4.966, 7.648], [3.73, 9.988, 11.18], [1.716, 3.141, 10.143], [10.532, 2.897, 5.085], [5.353, 10.322, 3.647], [11.092, 7.31, 12.675], [5.116, 11.925, 6.089], [7.61, 5.089, 4.113], [10.28, 6.667, 5.298], [11.03, 4.448, 10.7], [4.221, 7.757, 8.317], [8.547, 4.217, 7.9], [2.313, 0.137, 9.556], [1.502, 1.975, 3.067], [4.452, 5.267, 10.974]], "Se": [[6.81, 4.459, 0.693], [6.743, 2.267, 10.323], [12.537, 10.429, 11.148], [8.674, 0.03, 3.949], [10.367, 10.38, 6.211], [10.725, 4.171, 2.043], [7.29, 7.82, 11.171], [4.701, 7.83, 1.396], [1.171, 7.153, 10.224], [5.405, 2.051, 3.566], [0.78, 8.109, 6.47], [8.857, 1.509, 0.269], [11.993, 9.322, 2.901], [2.147, 11.238, 1.62], [3.67, 6.024, 5.608], [10.281, 7.897, 8.928], [8.559, 8.512, 2.665], [3.793, 1.632, 0.097], [1.718, 11.602, 5.9], [8.761, 0.402, 7.577], [6.974, 11.056, 0.441], [11.875, 1.17, 8.13], [1.45, 4.952, 0.666]]}}, "run_times": ["a learned potential's quench at 0.5 K/ps in LAMMPS, 4 melts to a run, 4 runs (399 to 401 atoms): 6,656 to 9,335 s each on 4 vCPUs (AMD EPYC).", "a learned potential's quench of 6 small cells in LAMMPS (78 atoms): 418 s on 4 vCPUs (AMD EPYC).", "r²SCAN-D3 relaxation, 6 runs (78 to 82 atoms): 167 to 214 s each on 16 vCPUs (Intel Xeon).", "r²SCAN-D3 single point, 6 runs (78 to 82 atoms): 11 to 20 s each on 16 vCPUs (Intel Xeon).", "HSE06 single point, 6 runs (78 to 82 atoms): 41 to 56 s each on 16 vCPUs (Intel Xeon)."]}